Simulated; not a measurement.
{"material": "amorphous Si₄₆La₄₃Al₁₁ oxide", "family": "silicate, aluminate and oxynitride glasses", "design": {"Al": 11, "Mg": 0, "Sr": 0, "La": 43, "Y": 0, "Sc": 0, "Ta": 0, "Ti": 0, "nitrogen": 0}, "nominal_atomic_percent": {"Si": 16.85, "La": 15.75, "Al": 4.03, "O": 63.37}, "method": "One small cell of this glass, which a learned potential quenched from the melt. r²SCAN in the DFT code relaxed the atoms without spin, in a cell whose volume the potential had set, and HSE06 was run on the result. A gap lies between a cell's highest filled and lowest empty levels at Γ, so tail and defect states count. The formation energy is from the elements' crystals and O₂ and N₂ molecules, with no correction. The quench is many orders of magnitude faster than any real melt's, and the glass has no hydrogen or pores, so a deposited film may be denser or lighter. This composition may crystallise or unmix when it is really melted.", "check_against_measurements": "None of these values has been checked against measurements.", "atoms_in_the_cell": {"Al": 3, "La": 13, "O": 52, "Si": 14}, "shows_crystalline_order": false, "formation_energy_ev_per_atom": -3.32, "r2scan_gap_ev": 4.49, "hse06_gap_ev": 5.647, "relaxation": {"converged": true, "steps": 6, "energy_change_ev": -0.131, "largest_force_left_ev_per_angstrom": 0.038}, "structure_from_the_learned_potential": {"cubic_cell_side_angstrom": 10.643, "positions_angstrom": {"Al": [[4.583, 10.198, 1.222], [9.666, 8.457, 7.855], [1.982, 0.383, 0.434]], "La": [[6.3, 9.116, 8.819], [9.343, 1.998, 5.167], [6.597, 6.367, 0.815], [8.509, 3.484, 10.451], [4.276, 3.268, 1.079], [1.216, 2.889, 7.845], [5.866, 3.583, 8.175], [2.356, 1.037, 3.833], [0.463, 6.004, 10.021], [3.861, 6.641, 6.937], [1.435, 4.501, 4.084], [6.197, 9.244, 4.121], [5.478, 3.342, 4.549]], "O": [[8.191, 4.716, 1.83], [8.495, 1.507, 1.586], [6.109, 6.579, 8.859], [10.64, 6.872, 7.737], [3.723, 8.275, 8.704], [0.046, 0.238, 4.439], [10.475, 9.112, 6.408], [10.1, 3.406, 3.336], [6.132, 2.456, 2.339], [2.539, 7.106, 2.887], [8.097, 7.585, 7.691], [8.613, 10.021, 8.259], [6.199, 1.973, 6.404], [7.615, 8.414, 10.637], [4.252, 7.852, 4.882], [4.778, 4.67, 6.35], [9.633, 7.293, 1.425], [10.64, 3.878, 9.613], [0.651, 0.964, 1.425], [9.749, 1.047, 10.019], [3.851, 2.755, 9.305], [4.076, 0.834, 7.517], [3.357, 0.918, 1.439], [6.218, 10.53, 1.878], [7.519, 0.733, 3.94], [1.8, 6.375, 5.665], [7.554, 1.791, 8.944], [10.132, 8.342, 9.683], [6.182, 4.135, 10.492], [9.588, 5.883, 3.678], [2.796, 6.849, 0.163], [9.808, 1.658, 7.467], [0.082, 4.516, 6.328], [3.963, 9.393, 2.865], [4.523, 0.759, 4.865], [1.475, 2.455, 5.43], [2.357, 9.345, 0.256], [10.046, 8.404, 3.853], [4.786, 0.284, 10.033], [8.504, 5.917, 9.847], [9.46, 9.78, 1.233], [3.397, 3.229, 3.399], [4.508, 5.633, 1.815], [1.964, 5.309, 8.012], [7.737, 4.79, 7.66], [5.955, 9.887, 6.49], [1.875, 9.128, 4.504], [1.925, 4.929, 1.562], [7.586, 7.601, 3.062], [4.828, 8.545, 0.427], [2.17, 0.919, 9.403], [7.798, 3.892, 4.384]], "Si": [[3.136, 8.328, 3.804], [3.406, 8.294, 10.276], [8.839, 4.452, 3.281], [8.886, 0.929, 8.592], [9.779, 0.671, 0.96], [5.214, 0.682, 6.329], [7.087, 1.16, 2.434], [3.766, 1.137, 9.092], [0.841, 5.824, 6.873], [7.68, 6.193, 8.433], [9.177, 8.476, 0.328], [9.187, 7.332, 3.035], [2.981, 6.128, 1.647], [0.237, 9.335, 4.886]]}}, "structure_relaxed_by_dft": {"cubic_cell_side_angstrom": 10.643, "positions_angstrom": {"Al": [[4.582, 10.193, 1.214], [9.675, 8.448, 7.851], [1.973, 0.359, 0.424]], "La": [[6.31, 9.117, 8.806], [9.384, 2.022, 5.161], [6.593, 6.361, 0.822], [8.466, 3.512, 10.387], [4.264, 3.28, 1.091], [1.175, 2.883, 7.877], [5.83, 3.562, 8.157], [2.361, 1.045, 3.85], [0.477, 6.02, 10.041], [3.868, 6.639, 6.943], [1.448, 4.506, 4.12], [6.193, 9.294, 4.111], [5.497, 3.336, 4.541]], "O": [[8.196, 4.715, 1.806], [8.496, 1.527, 1.553], [6.096, 6.593, 8.809], [0.014, 6.873, 7.768], [3.718, 8.286, 8.712], [0.06, 0.224, 4.4], [10.486, 9.113, 6.399], [10.127, 3.42, 3.318], [6.129, 2.46, 2.303], [2.546, 7.122, 2.868], [8.115, 7.559, 7.675], [8.61, 10.007, 8.234], [6.232, 1.983, 6.377], [7.593, 8.439, 0.001], [4.262, 7.838, 4.861], [4.72, 4.636, 6.345], [9.61, 7.307, 1.425], [10.642, 3.898, 9.627], [0.637, 0.969, 1.391], [9.752, 1.044, 9.988], [3.878, 2.722, 9.375], [4.129, 0.873, 7.541], [3.348, 0.913, 1.424], [6.21, 10.537, 1.891], [7.53, 0.763, 3.912], [1.81, 6.379, 5.705], [7.498, 1.727, 8.96], [10.125, 8.368, 9.687], [6.136, 4.18, 10.49], [9.594, 5.886, 3.658], [2.842, 6.819, 0.138], [9.757, 1.684, 7.479], [0.111, 4.512, 6.353], [3.975, 9.408, 2.876], [4.52, 0.787, 4.887], [1.39, 2.443, 5.4], [2.358, 9.316, 0.284], [10.029, 8.396, 3.871], [4.778, 0.223, 10.025], [8.5, 5.96, 9.866], [9.435, 9.794, 1.232], [3.386, 3.201, 3.426], [4.521, 5.64, 1.844], [1.971, 5.295, 8.057], [7.745, 4.734, 7.774], [5.978, 9.908, 6.475], [1.884, 9.113, 4.502], [1.951, 4.929, 1.563], [7.572, 7.605, 3.082], [4.829, 8.518, 0.453], [2.177, 0.881, 9.39], [7.827, 3.885, 4.354]], "Si": [[3.147, 8.33, 3.796], [3.419, 8.286, 10.283], [8.858, 4.452, 3.25], [8.849, 0.916, 8.582], [9.763, 0.674, 0.929], [5.239, 0.702, 6.333], [7.091, 1.175, 2.409], [3.774, 1.118, 9.117], [0.865, 5.82, 6.909], [7.679, 6.19, 8.443], [9.161, 8.483, 0.327], [9.168, 7.335, 3.039], [3.0, 6.136, 1.643], [0.244, 9.336, 4.875]]}}, "run_times": ["a learned potential's quench at 7 K/ps in LAMMPS, 4 melts to a run, 4 runs (396 to 404 atoms): 4,003 to 4,147 s each on 4 vCPUs (AMD EPYC).", "a learned potential's quench of 6 small cells in LAMMPS (82 atoms): 190 s on 4 vCPUs (AMD EPYC).", "r²SCAN relaxation, 6 runs (79 to 82 atoms): 43 to 82 s each on 16 vCPUs (AMD EPYC, Intel Xeon).", "r²SCAN single point, 6 runs (79 to 82 atoms): 8 to 16 s each on 16 vCPUs (AMD EPYC, Intel Xeon).", "HSE06 single point, 6 runs (79 to 82 atoms): 15 to 34 s each on 16 vCPUs (AMD EPYC, Intel Xeon)."]}